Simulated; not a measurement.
{"material": "F-43m ZrCoBi(110) on F-43m CdS(110)", "family": "junctions of semiconductors and insulators", "design": {"substrate": "CdS F-43m", "film": "ZrCoBi", "fit": 1}, "method": "One abrupt interface between two stoichiometric slabs in vacuum, at 0 K, with the film strained to the substrate. Indices are on the axes of each space group's standard setting. Each crystal was relaxed beforehand in r²SCAN+rVV10 in VASP. The learned potential PET-MAD ranked its faces and endings, and with D3 chose the arrangement, and but for magnetic metals and some other magnets set the film's thinning and inner displacements and each slab's far face, which DFT holds as they are. r²SCAN+rVV10 in our DFT code (PAW, 480 eV, dipole correction) relaxed up to 6 Å on each side of the interface, and the same atoms of each slab alone, for up to three pairs of endings. The values are those of the pair with the highest work of separation less the cost of its two cuts, which is the potential's less what the bare slabs gain in DFT. Band edges are those of the unstrained bulk crystals in HSE06, plus any spin–orbit shift from r²SCAN in VASP, lined up by the atoms' potentials in each slab's middle, and followed to the interface along any field there.", "check_against_measurements": {"summary": "The valence offsets were compared with published measurements on 103 pairs, whatever face was measured, and the conduction offsets on 40, many of them derived from measured gaps. They were 0.91 and 0.93 eV off (root mean square). Half of the valence offsets were within 0.38 eV, but 19 missed by over 1 eV, and the worst by 3.9 eV. Sorted afterwards, those with a face that is said to be made neutral by a partly filled plane, or with a warning of a field, did no better than predicting no change, and those with a gap of over 6 eV were about 1.2 eV off. The work and the dipole are unchecked. About a fifth of the library was added after this comparison: most of its magnets, ordered alloys and semimetals, every crystal of over 24 atoms, and those with Pr, Nd or a noble gas.", "properties": {"valence offset": {"bar": "missed, with a mean error in a change of 0.92 eV, against a bar of 0.35 and 1.76 for predicting no change", "least_change_taken_as_resolved": "0.95 eV"}, "conduction offset": {"bar": "missed, with a mean error in a change of 0.70 eV, against a bar of 0.35 and 1.42 for predicting no change", "least_change_taken_as_resolved": "0.95 eV"}}}, "known_limit": "Our DFT code often warns that a k-mesh, which is shifted off Γ, lacks the crystal's symmetry. For 107 bulk crystals with that warning, the HSE06 gaps were within 0.1 eV of VASP's. Its effect on the slabs is untested.", "warnings": ["Nothing tests how far the two crystals would react in time, or whether this interface could be grown. Other faces, endings or oxygen contents can give very different values."], "caution": "Some of these results are doubtful; see the notes after them.", "substrate": {"formula": "CdS", "space_group": "F-43m", "lattice_lengths_A": [5.862, 5.862, 5.862], "face": "(110)", "cells_in_the_ending": 1, "outer_planes_before_relaxing": "CdS, CdS at 2.1 Å", "on_the_relaxed_bare_face": "each element's outermost atom lies at a depth of 0.0 Å for S and 0.7 Å for Cd", "hse06_gap_eV": 2.11, "r2scan_rvv10_gap_without_spin_orbit_coupling_eV": 1.5, "spin_orbit_coupling_included": true, "bare_ionisation_energy_eV": 6.7, "bare_electron_affinity_eV": 4.59}, "film": {"formula": "ZrCoBi", "space_group": "F-43m", "lattice_lengths_A": [6.167, 6.167, 6.167], "face": "(110)", "cells_in_the_ending": 1, "outer_planes_before_relaxing": "ZrCoBi, ZrCoBi at 2.2 Å", "on_the_relaxed_bare_face": "each element's outermost atom lies at a depth of 0.0 Å for Bi, 0.5 Å for Zr and 0.5 Å for Co", "note": "The lattice lengths are the unstrained crystal's, and the bare levels the strained film's.", "hse06_gap_eV": 1.3, "r2scan_rvv10_gap_without_spin_orbit_coupling_eV": 1.14, "spin_orbit_coupling_included": true, "bare_ionisation_energy_eV": 4.44, "bare_electron_affinity_eV": 3.15}, "fit": "1 cell of ZrCoBi(110) on 1 of CdS(110), with [1-10] along [1-10], in 24.3 Å² and 55 atoms; the film is strained by −5.0% and −5.0% in the plane and +4.2% along its normal", "values": {"valence_offset_eV": 1.87, "conduction_offset_eV": 1.05, "work_of_separation_J_per_m2": 1.71, "shortest_distance_across_A": 2.24, "interface_dipole_eV": -0.39, "alignment": "staggered (type II), with the lower conduction edge in CdS and the higher valence edge in ZrCoBi"}, "standard_errors": {"valence_offset_eV": 0.2, "conduction_offset_eV": 0.2, "interface_dipole_eV": 0.2}, "definitions": {"valence_offset_eV": "The film's valence edge less the substrate's.", "conduction_offset_eV": "The film's conduction edge less the substrate's.", "work_of_separation_J_per_m2": "The energy to part the interface into two relaxed slabs, with the film still strained.", "shortest_distance_across_A": "The shortest distance between an atom of the substrate and one of the film.", "interface_dipole_eV": "How far joining raises the film's levels against the substrate's, from where a common vacuum level puts them.", "standard_errors": "Rough allowances for tied endings, a field in a slab, charge in r²SCAN's bands or a semimetal's gap on the k-mesh. They aren't statistical, and leave out the method's own error."}, "search": ["the learned potential PET-MAD, with D3's dispersion, relaxed 32 placings, and has a work of separation of 1.70 J/m² for this one", "CdS ends, before relaxing and in one cell of its face, in CdS, CdS at 2.1 Å", "ZrCoBi ends, before relaxing and in one cell of its face, in ZrCoBi, ZrCoBi at 2.2 Å"], "other_endings": [], "bonding": "shortest distance across 2.24 Å (Co–S, the film's atom first); contacts within 1.17 times their covalent radii and 0.7 Å of both atoms' shortest: Co–S 4.1 per nm² at 2.24 Å, Zr–S 8.2 per nm² at 2.74–2.85 Å, Bi–Cd 4.1 per nm² at 2.86 Å, Zr–Cd 4.1 per nm² at 2.93 Å", "structure": {"cell_A": [[4.145, 0.0, 0.0], [0.0, 5.862, 0.0], [0.0, 0.0, 60.48]], "symbols": "Cd S Cd S Cd S Cd S Cd S Cd S Cd S Cd S Cd S Cd S Cd S Zr Co Bi Zr Co Bi Zr Co Bi Zr Co Bi Zr Co Bi Zr Co Bi Zr Co Bi Zr Co Bi Zr Co Bi Zr Co Bi Zr Co Bi", "substrate_atoms": 22, "positions_from_the_learned_potential_A": [[0.01, 0.44, 7.9], [2.08, 1.59, 7.25], [2.08, 2.96, 9.35], [0.01, 4.42, 9.52], [0.0, 0.05, 11.59], [2.08, 1.51, 11.49], [2.07, 2.93, 13.6], [0.0, 4.4, 13.6], [0.0, 0.0, 15.67], [2.07, 1.47, 15.67], [2.07, 2.93, 17.74], [0.0, 4.4, 17.74], [0.0, 0.0, 19.81], [2.07, 1.47, 19.81], [2.07, 2.93, 21.89], [0.0, 4.4, 21.89], [0.01, 0.1, 23.82], [2.08, 1.52, 24.04], [2.08, 2.93, 26.14], [0.01, 4.38, 25.86], [4.03, 5.81, 27.79], [2.22, 1.79, 28.43], [0.27, 1.57, 52.8], [2.34, 3.0, 52.74], [0.27, 4.54, 53.23], [2.35, 4.46, 50.77], [0.28, 0.07, 50.68], [2.35, 1.55, 50.58], [0.28, 1.54, 48.37], [2.35, 2.98, 48.37], [0.28, 4.51, 48.44], [2.35, 4.46, 46.15], [0.28, 0.04, 46.15], [2.35, 1.56, 46.15], [0.27, 1.52, 43.87], [2.35, 2.97, 43.87], [0.28, 4.49, 43.87], [2.35, 4.46, 41.6], [0.28, 0.04, 41.6], [2.35, 1.56, 41.6], [0.27, 1.52, 39.33], [2.35, 2.97, 39.33], [0.28, 4.49, 39.33], [2.35, 4.46, 37.06], [0.28, 0.04, 37.06], [2.35, 1.56, 37.06], [0.28, 1.53, 34.81], [2.35, 2.98, 34.82], [0.28, 4.5, 34.79], [2.35, 4.45, 32.52], [0.28, 0.05, 32.53], [2.35, 1.55, 32.58], [0.27, 1.52, 30.28], [2.35, 2.92, 30.37], [0.28, 4.47, 30.29]], "relaxed_positions_A": [[0.01, 0.44, 7.9], [2.08, 1.59, 7.25], [2.08, 2.96, 9.35], [0.01, 4.42, 9.52], [0.0, 0.05, 11.59], [2.08, 1.51, 11.49], [2.07, 2.93, 13.6], [0.0, 4.4, 13.6], [0.0, 0.0, 15.67], [2.07, 1.47, 15.67], [2.07, 2.93, 17.74], [0.0, 4.4, 17.74], [0.0, 0.0, 19.81], [2.07, 1.47, 19.81], [2.07, 2.93, 21.89], [0.0, 4.4, 21.89], [0.01, 0.09, 23.86], [2.08, 1.53, 24.01], [2.11, 2.93, 26.17], [0.04, 4.39, 25.86], [4.12, 5.82, 27.83], [2.24, 1.79, 28.45], [0.25, 1.56, 52.86], [2.32, 2.99, 52.8], [0.25, 4.54, 53.29], [2.33, 4.45, 50.83], [0.25, 0.06, 50.74], [2.33, 1.54, 50.65], [0.25, 1.54, 48.43], [2.33, 2.98, 48.44], [0.25, 4.5, 48.51], [2.33, 4.45, 46.21], [0.26, 0.03, 46.21], [2.33, 1.55, 46.21], [0.25, 1.52, 43.94], [2.33, 2.97, 43.94], [0.26, 4.48, 43.94], [2.33, 4.45, 41.67], [0.26, 0.03, 41.67], [2.33, 1.55, 41.67], [0.25, 1.52, 39.39], [2.33, 2.97, 39.39], [0.26, 4.48, 39.39], [2.33, 4.45, 37.12], [0.26, 0.03, 37.12], [2.33, 1.55, 37.12], [0.25, 1.52, 34.86], [2.33, 2.96, 34.86], [0.25, 4.49, 34.85], [2.33, 4.44, 32.58], [0.25, 0.03, 32.57], [2.32, 1.54, 32.61], [0.25, 1.5, 30.3], [2.33, 2.9, 30.4], [0.26, 4.44, 30.31]], "largest_force_eV_per_A": 0.018}, "notes_on_the_results": {"warnings": ["In the slab of ZrCoBi, the elements' potentials have shifted from the bulk's by amounts that differ by 0.35 eV, and their mean places its edges.", "Alone, the slab of ZrCoBi has states deep in its gap, as a face that isn't fully reconstructed does. Its bare levels, the dipole and the work may therefore be far from a real surface's, and so may the line-up where the crystals hardly bond.", "In r²SCAN's narrower gaps the two crystals' bands overlap, so charge that passes between them may make the offsets too small."]}, "run_times": ["structure search with the learned potential PET-MAD and D3 (55 atoms): 128 s on 16 vCPUs (AMD EPYC).", "r²SCAN+rVV10 potentials and edges of a bulk crystal in our DFT code, 2 runs (2 to 3 atoms): 6 to 13 s each on 16 vCPUs (AMD EPYC, Intel Xeon).", "HSE06 band edges of a bulk crystal in our DFT code, 2 runs (2 to 3 atoms): 7 to 12 s each on 16 vCPUs (Intel Xeon).", "r²SCAN+rVV10 relaxation of a slab in our DFT code, 3 runs (22 to 55 atoms): 25 to 317 s each on 16 vCPUs (AMD EPYC, Intel Xeon).", "r²SCAN+rVV10 single point of a slab in our DFT code, 3 runs (22 to 55 atoms): 13 to 166 s each on 16 vCPUs (AMD EPYC, Intel Xeon)."]}